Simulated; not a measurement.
{"property": "energy of slip along a plane", "host": "Zr", "host_structure": "hcp", "slip": "slip by 1/3[1 -1 0 0] on (0 0 0 1)", "condition": "+3% of normal strain", "series": ["The slip by 1/3[1 -1 0 0] on (0 0 0 1) in hcp Zr, by normal strain"], "definition": "It's the generalised stacking-fault energy: the excess over the perfect crystal, for each unit of area, as the crystal above a plane slips on that below. Its highest value is the unstable fault energy, and isn't a dislocation's Peierls barrier. On the straight path the atoms and the cell relax only along the normal. No atom relaxes along the vector, and the plane keeps its smallest cell, so a lower route may exist. The strain lies along the normal, with the plane's lattice held. Every functional's energy is at r²SCAN's constant normal stress, and counts the work done against that, which is most of the strain's effect, so their agreement on it says little.", "method": "r²SCAN, with plane waves and PAW, in a leaning periodic cell of 8 atoms with no vacuum, and one slip plane in its 21 Å. The learned potential PET-MAD mapped 77 shifts, up to 0.7 Å to either side of the straight path, in the unstrained neutral crystal. It found no route over 4% lower, and r²SCAN's top fell by under 2% when it was shaken and freed sideways. The plane waves faded out smoothly about a cutoff of 300 eV, with Gaussian smearing of 0.2 eV, and energies are taken to zero width. It was relaxed on 14×14×2 k-points, and its energy is on 27×27×4. The DFT code's search for lower electronic states ran on each final structure, and included magnetic ones. PBEsol, RPBE and LDA repeated the highest points and the end as single points on r²SCAN's structures, at 300, 300 and 300 eV. The structures were scaled by 0.986 for PBEsol, 1.007 for RPBE and 0.976 for LDA, which brings the pure host to that functional's own volume. There is no spin–orbit coupling, and no vibration or temperature. Neighbours are listed out to 3.89 Å, or to 1.22 times the nearest one's distance if that is more.", "known_errors": "The energy of slip hasn't been checked against measurements. Cells half as long again moved six curves' tops by 0.3% on average. A search on a wider grid, with about four times the points, found no lower unbroken path for any of 20 curves drawn at random. The effect of strain or of carriers hasn't been checked against measurements.", "geometry_r2SCAN": {"vector_in_the_printed_cells_ang": [0.0, 1.873, 0.0], "its_length_ang": 1.873, "gap_between_the_atomic_planes_ang": 2.655}, "straight_path": {"highest_energy_mJ_per_m2": {"r2SCAN": 335, "PBEsol": 244, "RPBE": 267, "LDA": 216}, "agreement": "The methods agree on the sign. They span 119, or 45% of their mean size.", "its_share_of_the_vector": 0.7, "steepest_slope_r2SCAN_GPa": 3.69, "curve_r2SCAN": {"share_of_the_vector": [0.1, 0.2, 0.3, 0.4, 0.5, 0.6, 0.7, 0.8, 0.9, 1.0], "energy_mJ_per_m2": [18.7, 67.7, 133, 199, 262, 314, 335, 313, 278, 264], "restoring_stress_GPa": [1.81, 2.94, 3.34, 3.21, 2.72, 1.6, -0.2, -1.63, -1.38, 0.0], "expansion_along_the_normal_ang": [0.0, 0.01, 0.02, 0.04, 0.06, 0.07, 0.07, 0.06, 0.06, 0.06], "shortest_distance_across_the_plane_ang": ["Zr–Zr 3.20", "Zr–Zr 3.19", "Zr–Zr 3.18", "Zr–Zr 3.19", "Zr–Zr 3.20", "Zr–Zr 3.21", "Zr–Zr 3.21", "Zr–Zr 3.21", "Zr–Zr 3.22", "Zr–Zr 3.26"]}, "at_the_highest_point_r2SCAN": {"on_the_coarser_mesh_mJ_per_m2": 340, "nearest_inequivalent_atoms": [{"element": "Zr", "height_ang": -4.01, "neighbours_ang": "3 Zr at 3.233, 6 Zr at 3.245, 3 Zr at 3.255"}, {"element": "Zr", "height_ang": -1.37, "neighbours_ang": "2 Zr at 3.213, 3 Zr at 3.233, 6 Zr at 3.245, 1 Zr at 3.672"}], "cell_ang": [[3.245, 0.0, 0.0], [1.622, 2.81, 0.0], [0.0, 1.311, 21.309]], "atoms_ang": ["Zr 1.622 0.937 1.289", "Zr 3.245 1.873 3.949", "Zr 1.622 0.937 6.611", "Zr 3.245 1.873 9.246", "Zr 1.622 2.248 11.994", "Zr 3.245 3.185 14.629", "Zr 1.622 2.248 17.291", "Zr 3.245 3.185 19.950"]}}, "energy_at_the_straight_path's_end_mJ_per_m2": {"r2SCAN": 264, "PBEsol": 205, "RPBE": 214, "LDA": 190}, "perfect_crystal_r2SCAN": {"space_group": "P6_3/mmc (194)", "unstrained_cell_to_which_the_indices_refer": {"a_ang": 3.245, "b_ang": 3.245, "c_ang": 5.155, "alpha": 90.0, "beta": 90.0, "gamma": 120.0}, "bulk_modulus_at_fixed_shape_and_sites_GPa": 95, "stress_xx_yy_zz_GPa_tension_positive": [1.8, 1.8, 4.6], "atoms": [{"element": "Zr", "neighbours_ang": "12 Zr at 3.247"}]}, "run_times": ["r²SCAN relaxation of the perfect crystal, in the DFT code (2 atoms): 15 s on 8 vCPUs (AMD EPYC).", "a search of paths of slip on the learned potential PET-MAD (6 atoms): 16 s on 16 vCPUs (AMD EPYC).", "r²SCAN single points of the perfect crystal, in the DFT code (8 atoms): 82 s on 8 vCPUs (Intel Xeon).", "r²SCAN relaxations and single points along a slip, in the DFT code, 2 runs (8 atoms): 487 to 1,408 s each on 16 vCPUs (AMD EPYC 9755, Intel Xeon 6975P-C).", "PBEsol search for the perfect crystal's volume, in the DFT code (2 atoms): 27 s on 8 vCPUs (Intel Xeon).", "PBEsol single points on r²SCAN's structures, in the DFT code (8 atoms): 102 s on 16 vCPUs (AMD EPYC 9755).", "RPBE search for the perfect crystal's volume, in the DFT code (2 atoms): 25 s on 8 vCPUs (Intel Xeon).", "RPBE single points on r²SCAN's structures, in the DFT code (8 atoms): 147 s on 16 vCPUs (AMD EPYC 9755).", "LDA search for the perfect crystal's volume, in the DFT code (2 atoms): 25 s on 8 vCPUs (Intel Xeon).", "LDA single points on r²SCAN's structures, in the DFT code (8 atoms): 86 s on 16 vCPUs (Intel Xeon 6975P-C)."]}